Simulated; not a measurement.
{"material": "amorphous Ge₂₃S₆₇.₈Te₉.₂", "family": "chalcogenide glasses", "design": {"Ge": 23, "As": 0, "Sb": 0, "Si": 0, "Ga": 0, "chalcogens": {"S": 88, "Te": 12}}, "nominal_atomic_percent": {"Ge": 23, "S": 67.76, "Te": 9.24}, "method": "One small cell of this glass, which a learned potential quenched from the melt. r²SCAN-D3 in the DFT code relaxed the atoms without spin, in a cell whose volume the potential had set, and HSE06 was run on the result. A gap lies between a cell's highest filled and lowest empty levels at Γ. The gap without tail states leaves about four orbitals per hundred atoms out of each band. The formation energy is from the elements' crystals, with no correction. The quench is many orders of magnitude faster than any real melt's, and the glass has no hydrogen or pores, so a deposited film may be denser or lighter. This composition may crystallise or unmix when it is really melted. In tests r²SCAN-D3 lowered the potential's resting cells by 20 to 75 meV/atom, so the potential's structures are approximate.", "check_against_measurements": "None of these values has been checked against measurements.", "atoms_in_the_cell": {"Ge": 18, "S": 53, "Te": 7}, "shows_crystalline_order": false, "formation_energy_ev_per_atom": -0.176, "r2scan_gap_ev": 1.72, "r2scan_gap_without_tail_states_ev": 2.161, "hse06_gap_ev": 2.345, "hse06_gap_without_tail_states_ev": 2.809, "relaxation": {"converged": true, "steps": 25, "energy_change_ev": -2.532, "largest_force_left_ev_per_angstrom": 0.065}, "structure_from_the_learned_potential": {"cubic_cell_side_angstrom": 13.367, "positions_angstrom": {"Ge": [[1.121, 0.63, 1.098], [9.952, 12.792, 9.672], [8.923, 1.703, 8.118], [3.737, 11.24, 1.875], [10.653, 4.591, 2.399], [12.175, 1.629, 3.381], [3.759, 12.843, 4.994], [1.382, 1.485, 5.723], [10.732, 10.693, 11.541], [10.153, 7.949, 7.299], [3.323, 7.915, 1.285], [4.223, 3.083, 12.79], [5.871, 1.742, 6.56], [9.091, 8.059, 10.023], [7.036, 8.071, 5.782], [9.054, 2.362, 4.797], [4.899, 8.625, 7.58], [4.51, 6.272, 4.15]], "S": [[1.747, 2.776, 1.579], [11.593, 11.339, 0.152], [5.609, 4.338, 4.525], [6.065, 7.82, 3.787], [3.047, 8.513, 6.294], [9.782, 6.314, 8.785], [6.291, 10.045, 6.564], [7.055, 7.757, 10.899], [8.735, 4.147, 3.469], [2.078, 2.13, 7.784], [2.974, 1.379, 4.156], [3.324, 5.926, 2.291], [5.166, 5.033, 12.136], [5.096, 10.489, 0.227], [10.151, 5.856, 0.601], [4.744, 13.209, 6.977], [6.159, 9.551, 10.387], [12.332, 8.433, 6.991], [2.025, 3.576, 13.089], [2.843, 12.734, 0.474], [12.154, 5.755, 3.605], [9.039, 12.889, 7.635], [11.42, 13.367, 13.26], [2.271, 7.636, 12.694], [5.069, 2.264, 1.317], [12.647, 8.46, 0.993], [6.561, 5.408, 0.229], [8.752, 11.695, 11.2], [4.608, 3.58, 6.162], [6.184, 6.799, 7.4], [2.488, 9.542, 2.61], [0.594, 12.782, 6.201], [11.607, 2.78, 1.54], [10.603, 8.471, 11.626], [13.235, 0.667, 12.567], [0.037, 13.199, 2.851], [10.306, 0.66, 4.081], [4.231, 1.704, 11.049], [5.41, 8.513, 0.681], [13.168, 2.882, 4.966], [3.013, 6.514, 5.816], [4.293, 9.094, 9.679], [2.004, 11.49, 5.452], [11.848, 11.626, 9.845], [6.845, 2.397, 8.462], [9.153, 9.607, 8.414], [5.141, 12.007, 3.452], [1.427, 4.063, 7.842], [9.859, 3.163, 6.719], [10.042, 1.621, 10.051], [9.184, 7.693, 5.302], [7.191, 1.127, 4.886], [13.25, 6.711, 7.594]], "Te": [[8.613, 4.511, 12.728], [7.087, 1.344, 0.43], [11.604, 8.033, 3.109], [2.605, 5.012, 9.763], [1.018, 7.274, 9.683], [6.089, 0.211, 11.486], [0.321, 6.474, 0.162]]}}, "structure_relaxed_by_dft": {"cubic_cell_side_angstrom": 13.367, "positions_angstrom": {"Ge": [[1.077, 0.663, 1.252], [10.47, 13.174, 9.491], [9.199, 1.876, 7.945], [3.613, 11.237, 1.865], [10.614, 4.842, 2.495], [12.076, 1.76, 3.55], [3.625, 12.944, 5.04], [0.948, 1.218, 6.143], [10.939, 11.061, 11.504], [10.197, 8.08, 7.274], [3.676, 7.913, 1.331], [4.248, 3.022, 12.473], [5.989, 1.632, 6.686], [9.27, 8.516, 9.957], [7.09, 7.91, 5.784], [8.872, 2.543, 4.666], [4.959, 8.633, 7.519], [4.522, 5.996, 4.208]], "S": [[2.174, 2.575, 1.714], [11.471, 11.623, 0.222], [4.978, 3.815, 4.409], [6.257, 7.306, 3.819], [3.016, 8.273, 6.386], [9.808, 6.606, 8.909], [6.299, 9.941, 6.304], [7.384, 8.621, 11.179], [8.584, 4.27, 3.303], [1.212, 1.378, 8.387], [2.611, 1.515, 4.71], [3.603, 5.861, 2.177], [5.336, 4.996, 12.111], [4.953, 10.572, 0.17], [10.124, 5.859, 0.549], [4.767, 13.121, 6.958], [6.309, 10.096, 10.213], [12.41, 8.336, 6.939], [2.128, 3.413, 13.19], [2.149, 12.234, 0.506], [12.225, 5.92, 3.672], [9.968, 13.235, 7.323], [11.37, 0.298, 13.358], [2.519, 7.791, 12.792], [5.234, 1.792, 0.671], [12.455, 8.322, 0.915], [6.627, 5.07, 0.312], [9.045, 12.079, 10.851], [4.896, 3.573, 6.487], [6.244, 6.808, 7.521], [2.784, 9.379, 2.782], [0.631, 12.35, 6.424], [11.919, 3.148, 1.831], [10.937, 8.844, 11.411], [13.2, 0.981, 12.74], [13.211, 13.313, 2.953], [10.1, 0.847, 3.939], [4.125, 2.007, 10.466], [5.686, 8.755, 0.817], [12.804, 2.697, 5.453], [3.085, 6.295, 5.914], [4.504, 9.337, 9.597], [1.992, 11.42, 5.192], [12.298, 12.05, 10.012], [7.084, 1.775, 8.619], [9.311, 9.893, 8.226], [4.88, 12.425, 3.281], [0.451, 3.1, 9.101], [9.47, 3.564, 6.544], [10.351, 2.019, 9.855], [9.239, 7.636, 5.325], [7.108, 1.182, 4.835], [13.063, 6.436, 7.326]], "Te": [[8.771, 4.181, 12.842], [6.938, 0.814, 12.614], [12.363, 8.269, 3.321], [2.225, 4.807, 9.55], [0.134, 6.481, 9.773], [4.977, 13.156, 11.019], [0.572, 6.599, 0.14]]}}, "run_times": ["a learned potential's quench at 0.5 K/ps in LAMMPS, 4 melts to a run, 4 runs (400 atoms): 7,687 to 7,857 s each on 4 vCPUs (AMD EPYC).", "a learned potential's quench of 6 small cells in LAMMPS (78 atoms): 297 s on 4 vCPUs (AMD EPYC).", "r²SCAN-D3 relaxation, 6 runs (78 to 80 atoms): 158 to 289 s each on 16 vCPUs (AMD EPYC, Intel Xeon).", "r²SCAN-D3 single point, 6 runs (78 to 80 atoms): 12 to 16 s each on 16 vCPUs (AMD EPYC).", "HSE06 single point, 6 runs (78 to 80 atoms): 19 to 30 s each on 16 vCPUs (AMD EPYC, Intel Xeon)."]}